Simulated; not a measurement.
{"property": "cleavage", "host": "CaF2", "host_structure": "fluorite-type", "plane": "(2 1 1)", "series": ["The cleavage of fluorite-type CaF2", "The cleavage of fluorite-type crystals on (2 1 1)"], "definition": "The work of separation is the energy to part the crystal at a cut, per unit area, and so is the sum of the two new faces' energies. The rigid one moves the two sides apart with no atom relaxed, and the traction is its slope with the opening. The cut is the one with the lowest relaxed work that was found in the plane's own cell, and the lowest work also counts any wider cell that was searched. Griffith's toughness is the stress intensity at which a sharp mode-I crack on this plane releases the lowest work, by anisotropic elasticity in plane strain. It is given as a range over the directions of the crack's front. It leaves out lattice trapping and plastic flow, so a ductile metal's real toughness is far higher. The z axis is the plane's normal, so a slab's upper face is (2 1 1).", "method": "r²SCAN in VASP 6.6.1 (a patched build), on 42 atoms that are 15.5 Å thick, in a cell of 3.84 × 9.41 Å, with about 12.5 Å of vacuum once they're apart. The learned potential PET-MAD ranked 4 cuts of the plane's own cell, and searched the lowest for other forms, in 40 relaxations from shakes and bursts of heat. It searched 3 doubled cells likewise, for reconstructions and stepped cuts, in 2188 more. r²SCAN then relaxed the starts that are listed, and every value and structure here is DFT's. No atom was added or removed, and a reconstruction of a longer period would be missed. Proposed forms in which a layer peels off were left out, since in a metastable crystal they begin another phase. So were clean faces on which the search's heat or hard shakes had put an atom on another element's site, or sunk one metal below another, which takes diffusion. The slab's middle, with 12 of its atoms, was held as in the crystal. The rest was relaxed on 6 k-points, and the energy is on 12 k-points, with Gaussian smearing of 0.07 eV and, where its faces differ, a dipole correction. A relaxation had that only if the slab has a gap and its two vacuum levels differ by over 1 eV. The closed cell has the same points in the plane, and its cut was opened by lengthening its third vector. All values are from plane waves to 600 eV and the PAW datasets Ca_sv_GW and F_GW_new. Stresses were corrected for the basis's Pulay stress. Moments, parallel on each face, were tried on the atoms that lose bonds, in the rigid cut and in any low slab with a gap under 0.6 eV. A magnetic state is given if it's over 4 meV lower, so where moments are just setting in, a traction can be too high by a few per cent of the peak. PBEsol and r²SCAN+rVV10 repeated the key energies, and the traction at r²SCAN's peak, as single points on its structures, strained to their own lattices, but for r²SCAN+rVV10, which is on r²SCAN's. HSE06 repeated the relaxed work on the unstrained structures and 6 k-points, with r²SCAN's change to the finer mesh added. The other functionals had the starting moments of r²SCAN's magnetic states, and tried no others. Bader's charges are from critic2. Neighbours are listed out to 2.87 Å, or to 1.22 times the nearest one's distance if that is more, and gaps are those on the k-mesh. There is no spin–orbit coupling, zero-point motion or temperature.", "known_errors": "On the cases calculated so far, the main method missed its check against published measurements, most of them taken from abstracts or at second hand: Griffith's toughness was off by 31% (0.18 MPa√m) at the median of 37 measured planes of brittle crystals, and too low in 25, and the order was right in 92% of the pairs whose measurements differ by over 30%. The plane of lowest toughness was one that is seen to cleave most readily in 36 of 47 crystals. In a sample of planes, a finer k-mesh or a thicker slab moved the work by under 1%, but by 3% where a face reconstructs deeply. Single points in a second code, our DFT code, on the same structures gave most works within 2%, and all within about 4%. With dispersion a slab still attracts its images: twice the vacuum raised such functionals' works by up to 0.013 J/m², which is 3% of a layered crystal's. A harder search of the wider cells was then added wherever a wider form competes, except in metallic elements, but such a plane may have a still lower one. The traction is that of the cut of the lowest rigid work, and on the learned potential another cut's peak is over 10% lower in 4% of planes.", "doubts": ["Some of these results are doubtful; see the notes after them."], "rigid_work_of_separation_J_per_m2": {"r2SCAN": 2.82, "PBEsol": 2.61, "r2SCAN+rVV10": 3.06}, "relaxed_work_of_separation_J_per_m2": {"r2SCAN": 1.455, "PBEsol": 1.241, "r2SCAN+rVV10": 1.72, "HSE06": 1.175}, "agreement_on_the_lowest_work": "The methods span 0.545 J/m², or 39% of their mean size.", "peak_traction_GPa": {"r2SCAN": 14.6, "PBEsol": 13.5, "r2SCAN+rVV10": 15.5}, "agreement_on_the_traction": "The methods span 2 GPa, or 14% of their mean size.", "opening_at_the_peak_r2SCAN_ang": 0.6, "Griffith_toughness_r2SCAN_MPa_sqrt_m": [0.418, 0.426], "stiffness_along_the_normal_r2SCAN_GPa": 146, "cut": {"bonds_broken_in_the_cell": "8 Ca–F of 2.35 Å, 8 F–F of 2.72 Å", "outermost_atoms": "1 Ca + 2 F on both faces", "gap_between_its_atomic_planes_ang": 1.11, "bonds_broken_per_nm2": 44.2, "rigid_work_per_broken_bond_r2SCAN_eV": 0.4}, "perfect_crystal_r2SCAN": {"space_group": "Fm-3m (225)", "conventional_cell_to_which_the_indices_refer": {"a_ang": 5.435}, "gap_eV": 8.04, "atoms": [{"element": "Ca", "neighbours_ang": "8 F at 2.353", "bader_charge_e": 1.69}, {"element": "F", "neighbours_ang": "4 Ca at 2.353, 6 F at 2.717", "bader_charge_e": -0.84}]}, "rigid_opening_r2SCAN": {"columns": ["opening_ang", "energy_J_per_m2", "traction_GPa", "gap_eV"], "rows": ["0 | 0.0 | -0.01 | 8.04", "0.15 | 0.064 | 7.86 | 7.98", "0.3 | 0.217 | 12.0 | 7.8", "0.45 | 0.413 | 14.0 | 7.55", "0.6 | 0.629 | 14.6 | 7.27", "0.8 | 0.917 | 14.2 | 6.88", "1.05 | 1.254 | 12.7 | 6.39", "1.4 | 1.652 | 10.1 | 5.78", "1.9 | 2.065 | 6.66 | 5.08", "2.6 | 2.41 | 3.52 | 4.42", "3.6 | 2.64 | 1.43 | 3.97", "apart | 2.822 | – | 3.72"]}, "starts_on_the_coarser_mesh_r2SCAN": [{"start": "the rigid cut", "work_J_per_m2": 1.93}, {"start": "the potential's lowest", "work_J_per_m2": 1.45, "ended": "as the one given"}, {"start": "a shake of the best", "work_J_per_m2": 1.46}], "relaxed_slab_r2SCAN": {"slab_gap_eV": 6.83, "ionisation_energy_of_the_highest_filled_level_which_may_be_a_surface_state_eV": 8.4, "outermost_atoms_of_either_face": [{"element": "F", "depth_ang": 0.0, "moved_outwards_ang": 1.04, "moved_sideways_ang": 2.78, "neighbours_ang": "2 Ca at 2.216, 1 F at 2.589", "bader_charge_e": -0.85}, {"element": "Ca", "depth_ang": 0.92, "moved_outwards_ang": 0.12, "moved_sideways_ang": 0.27, "neighbours_ang": "2 F at 2.216, 1 F at 2.274, 1 F at 2.359, 2 F at 2.431", "bader_charge_e": 1.69}, {"element": "F", "depth_ang": 1.02, "moved_outwards_ang": 0.02, "moved_sideways_ang": 0.18, "neighbours_ang": "1 Ca at 2.274, 2 Ca at 2.340, 1 F at 2.677, 2 F at 2.779", "bader_charge_e": -0.85}, {"element": "Ca", "depth_ang": 2.18, "moved_outwards_ang": -0.03, "moved_sideways_ang": 0.07, "neighbours_ang": "1 F at 2.263, 1 F at 2.311, 4 F at 2.342, 1 F at 2.391", "bader_charge_e": 1.7}, {"element": "F", "depth_ang": 2.18, "moved_outwards_ang": -0.03, "moved_sideways_ang": 0.03, "neighbours_ang": "1 Ca at 2.311, 2 Ca at 2.325, 1 F at 2.702, 2 F at 2.740", "bader_charge_e": -0.85}], "structure": {"cell_ang": [[3.843, 0.0, 0.0], [0.0, 9.414, 0.0], [0.0, 0.0, 26.9]], "atoms_ang": ["Ca 1.922 -3.403 6.134", "F -1.921 3.740 6.234", "F -7.686 16.032 5.213", "Ca 3.844 -6.345 7.390", "F 0.000 0.757 7.390", "F -7.686 14.744 7.460", "Ca 5.765 -9.363 8.492", "F 1.922 -2.237 8.186", "F -5.764 11.763 8.522", "Ca 7.687 -12.534 9.505", "F 3.844 -5.513 9.632", "F -3.843 8.608 9.593", "Ca 9.608 -15.670 10.698", "F 5.765 -8.634 10.690", "F -1.921 5.563 10.602", "Ca 11.530 -18.827 11.797", "F 7.687 -11.766 11.797", "F 0.000 2.354 11.797", "Ca 13.451 -21.964 12.907", "F 9.608 -14.904 12.907", "F 1.922 -0.784 12.907", "Ca 15.373 -25.102 14.016", "F 11.530 -18.042 14.016", "F 3.844 -3.922 14.016", "Ca 17.294 -28.240 15.126", "F 13.451 -21.180 15.126", "F 5.765 -7.059 15.126", "Ca 19.216 -31.396 16.225", "F 15.373 -24.389 16.321", "F 7.687 -10.192 16.233", "Ca 21.138 -34.533 17.418", "F 17.294 -27.434 17.330", "F 9.608 -13.313 17.291", "Ca 23.059 -37.703 18.431", "F 19.216 -30.589 18.401", "F 11.530 -16.589 18.738", "Ca 24.981 -40.722 19.533", "F 21.138 -33.570 19.464", "F 13.451 -19.583 19.533", "Ca 26.902 -43.664 20.789", "F 21.138 -34.858 21.710", "F 15.373 -22.565 20.689"]}}, "notes_on_the_results": {"doubts": ["The clean slab's relaxation reaches its held middle, whose bonds changed by up to 4.1% and whose forces reach 0.2 eV/Å. So a thicker slab may give a lower work.", "Even in the plane's own cell, the clean faces are a reconstruction that the search found, and which may need heat to form. Relaxed as they were cut, their work without spin is 0.48 J/m², or 33%, higher."]}, "run_times": ["r²SCAN relaxation of the crystal, in VASP (3 atoms): 102 s on 16 vCPUs (AMD EPYC).", "a search of cuts and their faces on the learned potential PET-MAD (42 atoms): 251 s on 16 vCPUs (AMD EPYC).", "r²SCAN relaxation of a slab, in VASP, 2 runs (42 atoms): 1,639 to 2,421 s each on 32 vCPUs (AMD EPYC).", "r²SCAN relaxation of a slab, from a shake, in VASP (42 atoms): 1,833 s on 32 vCPUs (AMD EPYC).", "r²SCAN single point of the closed cell, in VASP, 2 runs (42 atoms): 124 to 170 s each on 32 vCPUs (AMD EPYC).", "r²SCAN single point of a slab, in VASP, 3 runs (42 atoms): 405 to 1,910 s each on 32 vCPUs (AMD EPYC, Intel Xeon).", "r²SCAN single point of a partly opened cut, in VASP, 10 runs (42 atoms): 174 to 549 s each on 32 vCPUs (AMD EPYC, Intel Xeon).", "PBEsol relaxation of the crystal, in VASP (3 atoms): 12 s on 16 vCPUs (AMD EPYC).", "PBEsol single point of the closed cell, in VASP (42 atoms): 62 s on 32 vCPUs (Intel Xeon).", "PBEsol single point of a slab, in VASP, 2 runs (42 atoms): 310 to 374 s each on 32 vCPUs (AMD EPYC).", "PBEsol single point of a partly opened cut, in VASP (42 atoms): 145 s on 32 vCPUs (AMD EPYC).", "r²SCAN+rVV10 single point of the closed cell, in VASP (42 atoms): 230 s on 32 vCPUs (AMD EPYC).", "r²SCAN+rVV10 single point of a slab, in VASP, 2 runs (42 atoms): 477 to 708 s each on 32 vCPUs (AMD EPYC).", "r²SCAN+rVV10 single point of a partly opened cut, in VASP (42 atoms): 269 s on 32 vCPUs (AMD EPYC).", "HSE06 single point of the closed cell, in VASP (42 atoms): 3,258 s on 32 vCPUs (AMD EPYC).", "HSE06 single point of a slab, in VASP (42 atoms): 5,217 s on 32 vCPUs (AMD EPYC).", "a search of faces in a wider cell on the learned potential PET-MAD, 6 runs (84 atoms): 1,965 to 4,957 s each on 16 vCPUs (AMD EPYC, Intel Xeon).", "r²SCAN phonons and stiffness of the unstrained crystal, in VASP (24 atoms): 452 s on 32 vCPUs (AMD EPYC)."]}